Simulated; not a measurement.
{"formula": "Y2Rh4Ge3", "space_group": "Cmce", "property": "Bader charges", "method": {"name": "r²SCAN, with Bader's analysis of the density", "program": "our DFT code", "known_error": "In our tests on over 100 crystals, our DFT code's and VASP's mean charges of an element differed by 0.01 e in the median, and by about 0.3 e at most, in perchlorates, where our DFT code's match a calculation with all the electrons."}, "notes": ["Sites are numbered by element in the order of the structure's list, and are given only where an element's atoms differ by 0.05 e or more.", "A Bader charge is not an oxidation state: in a salt it's usually smaller, and in an alloy it also counts how the atoms share the space.", "Our own script averages the atoms' charges, and gives any maximum of the density on a bond between two like atoms of a non-metal or metalloid to those atoms.", "Electrons between the atoms, as in an electride, count as an atom's unless the density has a maximum there."], "structure": {"cell": {"a": 5.596, "b": 14.84, "c": 7.338}, "sites": [["Y", "8f", 0, 0.106, 0.415], ["Rh", "8e", 0.25, 0.434, 0.25], ["Rh", "8f", 0, 0.1825, 0.0177], ["Ge", "4a", 0, 0, 0], ["Ge", "8e", 0.25, 0.2666, 0.25]], "relaxed_in": "r²SCAN", "starting_structure": "a guess, made by putting other elements into a known structure and scaling its cell"}, "values": {"mean_charges_e": {"Y": 1.72, "Rh": -0.85, "Ge": -0.01}, "charges_of_unlike_sites_e": {"Ge1": -0.1, "Ge2": 0.03}, "mean_basin_volumes_Å3": {"Y": 14.5, "Rh": 19.2, "Ge": 15.5}}, "ground_state": {"method": "r²SCAN", "program": "our DFT code", "energy_above_hull_meV_per_atom": 65, "magnetic_order": "none"}, "run_times": {"this_property": ["Our DFT code, r²SCAN single point with Bader charges (18 atoms, 320 k-points): 43 s on 16 vCPUs (Intel Xeon)."]}}